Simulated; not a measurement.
{"property": "ideal tensile strength", "host": "Cu", "host_structure": "fcc", "load": "tension along [1 1 0]", "guest": "Ni on 1 of 16 Cu sites", "cell": "Cu15Ni", "series": ["The ideal strength of fcc Cu in tension along [1 1 0], with a guest on 1 of 16 Cu sites", "The ideal strength of fcc Cu in tension along [1 1 0], by its share of Ni on Cu sites"], "definition": "The crystal is stretched along [1 1 0], which is z, with its atoms and the other five stresses relaxed. The x axis is along [0 0 1]. The guests form an ordered, neutral superlattice, whether or not so much would dissolve. Its planes of guests can set the peak, so a random solution's strength may be quite different. The ideal strength is the first peak of the true stress against the engineering strain, along a path that keeps the cell's periodicity and the symmetry that the load leaves. It is an upper bound for a crystal with no defects, and real ones usually fail far below it.", "method": "r²SCAN, PBEsol and RPBE each relaxed the crystal and followed its own path, in VASP 6.6.1 (a patched build), in a cell of 16 atoms with 729 k-points and Methfessel–Paxton smearing of 0.5 eV. All values are from plane waves to 600 eV and the PAW datasets Cu_GW and Ni_sv_GW. Stresses were corrected for the basis's Pulay stress. An optimiser of ours relaxed whatever the load's symmetry leaves free, until what was left should change the stress by about 1% or 0.02 GPa, though a point, even the peak, can be some 6% high where the crystal is about to give way. The highest point was then nudged, within that symmetry, and relaxed again more tightly. A fall of under 2% or 0.12 GPa isn't counted as a peak. The peak is the highest calculated point, so its strain can be off by half a step, and its stress can be about 2% low. The runs had no spin, and at the highest stress a start from parallel moments found no lower state. With no load, the cell was also relaxed from a shake, which found nothing over 0.015 eV lower. The pure host's path, on its own usual k-mesh, was tested near its highest stress, and further back if it was unstable there. The test took the phonons by finite displacements (Phonopy), at the 32 wavevectors of a supercell of 32 atoms with 288 k-points, and long waves in every direction from the elastic constants under that stress. It misses instabilities at other wavevectors, and any that has healed by that strain. Wavevectors are in the conventional cell's reciprocal vectors. There is no spin–orbit coupling, zero-point motion or temperature.", "known_errors": "Values of this sort haven't been checked against measurements. In a sample of cases, a finer k-mesh with less smearing moved most peaks by under 1%, but several metals' by up to 7%. Where a curve pauses, the mesh can also decide whether that pause counts as the first peak, and so change the value severalfold. Single points in a second code, our DFT code, on the same structures gave most peak stresses within 2%, and all over 1 GPa within 6%. A metal's first slope is less certain than its peak. In tests of a metal with a guest, the finer mesh moved changes from the pure host of under 20% by up to 2 percentage points, so a smaller change means little.", "peak_stress_GPa": {"r2SCAN": 5.8, "PBEsol": 6.03, "RPBE": 4.75}, "strain_at_the_peak_percent": {"r2SCAN": 7.5, "PBEsol": 7.5, "RPBE": 7.5}, "how_the_path_ends": {"r2SCAN, PBEsol and RPBE": "The stress passes through a smooth peak."}, "earlier_instability": "Whether a distortion that the path forbids sets in earlier wasn't tested. In r²SCAN, in the pure host, no tested phonon or long wave is clearly unstable at a strain of 6.2%, where the stress is 98% of its highest.", "pure_host_peak_stress_on_the_same_k_points_GPa": {"r2SCAN": 5.43, "PBEsol": 5.67, "RPBE": 4.43}, "agreement_on_the_change": "The methods agree on the sign. They span 0.8 percentage points, or 12% of their mean size.", "unstrained_crystal": {"space_group": "Im-3m (229)", "conventional_cell_to_which_the_indices_refer_as_a_mean_over_the_supercell": {"r2SCAN": {"a_ang": 3.564}, "PBEsol": {"a_ang": 3.554}, "RPBE": {"a_ang": 3.662}}, "volume_that_the_guest_adds_good_to_about_1_r2SCAN_ang3": -1.4, "structure_r2SCAN": {"cell_ang": [[3.564, 0.0, 5.04], [3.564, -5.04, 0.0], [3.564, 5.04, 0.0]], "atoms_ang": ["Cu 1.775 1.255 1.255", "Cu 3.564 2.520 2.520", "Cu 5.353 3.785 3.785", "Cu 1.775 -1.255 1.255", "Cu 3.564 0.000 2.529", "Cu 5.340 1.255 3.785", "Cu 3.564 2.529 0.000", "Cu 3.564 -2.520 2.520", "Cu 5.340 -1.255 3.785", "Cu 3.564 0.000 0.000", "Cu 5.353 1.255 1.255", "Cu 5.353 -3.785 3.785", "Cu 3.564 -2.529 0.000", "Cu 5.353 -1.255 1.255", "Cu 7.128 0.000 2.511", "Ni 0.000 0.000 0.000"]}}, "path_r2SCAN": {"columns": ["strain_percent", "stress_GPa", "energy_meV_per_atom", "volume_change_percent", "strain_along_x_percent", "strain_along_y_percent", "the_Cu–Cu_bond_that_stretches_most_ang"], "rows": ["0.0 | -0.01 | 0.0 | 0.0 | 0.0 | 0.0 | 2.529", "1.0 | 1.52 | 0.5 | 0.3 | -0.8 | 0.1 | 2.556", "2.5 | 3.36 | 3.1 | 0.7 | -2.1 | 0.4 | 2.595", "5.0 | 5.2 | 10.6 | 1.3 | -4.3 | 0.9 | 2.66", "6.2 | 5.67 | 15.2 | 1.5 | -5.6 | 1.2 | 2.692", "7.5 | 5.8 | 20.0 | 1.6 | -6.9 | 1.5 | 2.724", "8.8 | 5.62 | 24.8 | 1.6 | -8.3 | 1.9 | 2.757", "10.0 | 5.11 | 29.2 | 1.6 | -9.9 | 2.5 | 2.788"]}, "path_PBEsol_strain_percent_and_stress_GPa": "0.0 -0.03; 1.0 1.59; 2.5 3.48; 5.0 5.38; 6.2 5.88; 7.5 6.03; 8.8 5.92; 10.0 5.38", "path_RPBE_strain_percent_and_stress_GPa": "0.0 0.03; 1.0 1.26; 2.5 2.71; 5.0 4.22; 6.2 4.56; 6.9 4.65; 7.5 4.75; 8.8 4.63; 10.0 4.29", "at_the_highest_stress_r2SCAN": {"space_group": "Fmmm (69)", "stresses_xx_yy_zz_yz_xz_xy_GPa_tension_positive": [0.0, 0.01, 5.8, 0.0, 0.0, 0.0], "bonds_in_the_cell_with_their_lengths_unstrained_and_here_ang": ["2 Cu–Ni: 2.51 to 2.70", "4 Cu–Cu: 2.52 to 2.71", "6 Cu–Cu: 2.53 to 2.72", "4 Cu–Cu: 2.51 to 2.69", "4 Cu–Cu: 2.51 to 2.55", "2 Cu–Ni: 2.51 to 2.55", "4 Cu–Cu: 2.52 to 2.56", "5 more sets", "8 Cu–Cu: 2.52 to 2.49", "8 Cu–Cu: 2.51 to 2.48", "8 Cu–Ni: 2.51 to 2.48"], "structure": {"cell_ang": [[3.318, 0.0, 5.418], [3.318, -5.117, 0.0], [3.318, 5.117, 0.0]], "atoms_ang": ["Cu 1.653 1.275 1.347", "Cu 3.318 2.558 2.709", "Cu 4.983 3.842 4.071", "Cu 1.653 -1.275 1.347", "Cu 3.318 0.000 2.718", "Cu 4.971 1.275 4.071", "Cu 3.318 2.568 0.000", "Cu 3.318 -2.558 2.709", "Cu 4.971 -1.275 4.071", "Cu 3.318 0.000 0.000", "Cu 4.983 1.275 1.347", "Cu 4.983 -3.842 4.071", "Cu 3.318 -2.568 0.000", "Cu 4.983 -1.275 1.347", "Cu 6.636 0.000 2.700", "Ni 0.000 0.000 0.000"]}}, "run_times": ["r²SCAN relaxation of the crystal, in VASP, 2 runs (1 atoms): 19 to 227 s each on 16 vCPUs (AMD EPYC).", "r²SCAN relaxations of the crystal with its guest, in VASP (16 atoms): 1,980 s on 32 vCPUs (AMD EPYC).", "r²SCAN relaxations along the path, in VASP, 6 runs (16 atoms): 964 to 2,481 s each on 32 vCPUs (AMD EPYC, Intel Xeon).", "r²SCAN relaxations along the path, in VASP, 3 runs (1 atoms): 494 to 1,448 s each on 16 vCPUs (AMD EPYC).", "r²SCAN phonons and stiffness of the unstrained crystal, in VASP (32 atoms): 7,975 s on 32 vCPUs (AMD EPYC).", "r²SCAN phonons and stiffness of the strained crystal, in VASP (32 atoms): 3,327 s on 32 vCPUs (AMD EPYC).", "r²SCAN single point at the peak, and a trial of moments, in VASP (16 atoms): 2,338 s on 32 vCPUs (AMD EPYC).", "PBEsol relaxation of the crystal, in VASP (16 atoms): 390 s on 32 vCPUs (Intel Xeon).", "PBEsol relaxations along the path, in VASP, 3 runs (16 atoms): 1,295 to 1,694 s each on 32 vCPUs (AMD EPYC, Intel Xeon).", "PBEsol relaxation of the crystal, in VASP (1 atoms): 31 s on 16 vCPUs (AMD EPYC).", "PBEsol relaxations along the path, in VASP (1 atoms): 369 s on 16 vCPUs (AMD EPYC).", "RPBE relaxation of the crystal, in VASP (16 atoms): 528 s on 32 vCPUs (AMD EPYC).", "RPBE relaxations along the path, in VASP, 4 runs (16 atoms): 485 to 2,042 s each on 32 vCPUs (AMD EPYC, Intel Xeon).", "RPBE relaxation of the crystal, in VASP (1 atoms): 19 s on 16 vCPUs (AMD EPYC).", "RPBE relaxations along the path, in VASP (1 atoms): 271 s on 16 vCPUs (AMD EPYC)."]}